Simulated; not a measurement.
{"formula": "La2Al2Se", "space_group": "R-3m", "property": "plasma frequency and Fermi velocity", "method": {"name": "r²SCAN+rVV10", "program": "The DFT code and BoltzTraP2 26.3.1", "known_error": "In our tests on 28 metals, its plasma frequencies missed the measured ones by 13% in the median and were mostly too high, most of all in the magnets Fe and FeSn, at 1.7 and 2.6 times the measured."}, "notes": ["BoltzTraP2 interpolated the bands from 438 irreducible k-points. The sums over the Fermi surface are at 300 K, without spin–orbit coupling. The plasma frequency is Drude's, unscreened. All electrons are taken to have one mean free path λ, which isn't calculated. Correlations that make electrons heavier are left out."], "values": {"plasma_frequency_eV": 2.6, "rms_fermi_velocity_1e5_m_per_s": 3.84, "resistivity_times_mean_free_path_1e-16_ohm_m2": 30.7, "lowest_plasma_frequency_eV": 2.56, "highest_plasma_frequency_eV": 2.68, "resistivity_times_mean_free_path_along_best_axis_1e-16_ohm_m2": 30.3, "resistivity_times_mean_free_path_along_worst_axis_1e-16_ohm_m2": 31.0}, "structure": {"cell": {"a": 4.376, "c": 24.149}, "sites": [["La", "6c", 0, 0, 0.4075], ["Al", "6c", 0, 0, 0.1729], ["Se", "3a", 0, 0, 0]], "relaxed_in": "r²SCAN+rVV10", "starting_structure": "a guess, made by putting other elements into another crystal's structure, and relaxing or resizing it with learned potentials"}, "ground_state": {"method": "r²SCAN+rVV10", "program": "dft", "energy_above_hull_meV_per_atom": 0, "magnetic_order": "none"}, "notes_on_the_results": {"notes": ["The plasma frequency is 2.56 eV in the ab plane and 2.68 along c, with a root mean square of 2.60. On their own k-mesh, these sums have 0.47 states per eV and atom at the Fermi level.", "The resistivity times λ is 31.0 × 10⁻¹⁶ Ω m² in the ab plane and 30.3 along c, with a harmonic mean of 30.7."]}, "run_times": {"this_property": ["r²SCAN+rVV10 single point with band energies, 2 runs (5 atoms, 392 k-points): 12 s (bands at 66 k-points) and 17 s (bands at 169 k-points) on 4 vCPUs (AMD EPYC).", "r²SCAN+rVV10 single point with band energies, 3 runs (5 atoms, 392 k-points): from 10 s to 11 s (both of those: bands at 320 k-points) on 16 vCPUs (AMD EPYC), summing to 31 s.", "BoltzTraP2, band interpolation and Boltzmann transport, 3 runs (5 atoms, 5 bands): from 5 s (66 irreducible k-points) to 6 s (438 irreducible k-points) on 4 vCPUs (AMD EPYC), summing to 16 s.", "Together these used 11 vCPU-minutes."]}}